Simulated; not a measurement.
{"reaction": "Ir(hfac)(CO)2 + N2H4 → Ir(NH2NH)(CO)2 + Hhfac", "what": "Protolysis in the gas: the NH2NH of N2H4 takes the place of hfac on Ir, and that leaves with its H.", "abbreviations": {"Hhfac": "hexafluoroacetylacetone (enol), C5H2O2F6", "hfac": "hexafluoroacetylacetonate, C5HO2F6"}, "about": "One reaction of two uncharged molecules in the gas. The first is a precursor for atomic layer or chemical vapour deposition, a fragment of one or the product of its earlier exchanges, and the other a co-reactant, etchant, by-product or radical that it may meet. Such reactions run where doses overlap, and are only analogues of those on a surface. The reaction was listed by rule, so the same pair may react faster in another way, and its molecules may never have been made. Each is taken as a monomer, though some, such as BH3 and many of Al's, dimerise. Formulas show which atoms are joined, and no multiple bonds.", "method": {"program": "PySCF 2.15.1, in Gaussian basis sets with density fitting. Elements beyond Kr have scalar-relativistic core potentials, and lighter ones no relativity.", "search": "The learned potential OrbMol-v2 searched each molecule's shapes, conformers and spins. It sought the path from random guesses with the bonds half made, and by drawing the free molecules together, and followed each saddle down on both sides. Isomers of one complex are taken to interconvert freely.", "structures": "The lowest few forms of each molecule and the lowest path's saddles were relaxed in ωB97X-D3(BJ), in def2-TZVP with def2-SVP on C and H. So were that path's intermediates, and the reactants' complex and the deepest one where the potential binds them by over 34 kJ/mol, in one whole spin. That functional also gave the harmonic vibrations (by finite differences), the dipoles, the Mayer bond orders and the Hirshfeld charges, whose free atoms are spherical, spin-restricted Hartree–Fock ones.", "energies": "Single points on those structures in def2-TZVPD, with no counterpoise correction. ωB97M-V is the main method, and each molecule has the spin that is lowest in it. Open shells are unrestricted, and so is a singlet saddle, pair's complex or molecule with a partly filled d shell, where ωB97X-D3(BJ) finds that lower. Those states were tested for stability only in that functional, from which the others start. The d⁰ molecules of Cr, Ru and Os were tested too, unless a doubt says otherwise, but are taken as open shells only where all four functionals prefer that by 8 kJ/mol or more, since exact exchange favours it. Other singlet molecules are restricted and untested. r²SCAN has no exact exchange, and usually puts barriers too low. Spin–orbit coupling is left out, but for the levels of free O, OH and halogen atoms, which are from separate first-order PBE0 runs in our DFT code.", "thermal_terms": "Ideal gases at 1 bar, of rigid rotors with unscaled harmonic vibrations, each in one conformer. The entropy of modes under about 100 cm⁻¹ is damped by Grimme's formula. All the methods share these terms.", "rates": "Transition-state theory from the free reactants over each saddle, with Eckart's tunnelling. That is in series with their meeting, as hard spheres 5 Å across, and with the products' parting, by detailed balance with such a meeting (or for a single product, with its falling apart at kT/h). They're forward rates, in the limit of high pressure, with any complex in a steady state. An error of 10 kJ/mol changes one eightfold at 300 °C. The shared entropies' error can be tenfold too, and isn't in the spread."}, "known_errors": ["Against measurements on small molecules, ωB97M-V missed three of our five marks. Its reaction enthalpies are off by 7 kJ/mol on average (8%) in 27 cases with no transition metal, which passed, and by 20 (24%) in 14 with one, which missed. Its 16 rates of abstraction are off threefold on average, which passed. Its 12 other rates are off twentyfold, and their changes between like cases by 106%, which missed. The worst are its only two of transition metals: Ti(NMe2)4 with NH3 is ten million times too slow, for no known reason, and Fe(CO)4 with H2, which changes spin, 20,000 times too fast. Its 20 activation energies are off by 7 kJ/mol (42%), which missed. In that order CCSD(T), which lacks that Ti case, is off by 6%, 16%, elevenfold, eightfold and 21%. Four more cases have no calculated rate. Nearly all the rates are of silanes and germanes, and none is of Mo, W, Ru, Rh or Ir, nor of an exchange between centres, a silylation, an addition to an oxo or a transfer of O.", "In 47 random cases with a rate, most of them small, a separate search from other random starts gave one over ten times higher in 1 (2%), by 300,000 times, and over ten times lower in 2.", "DFT refines only the potential's lowest saddle for a stage, unless that fails. "], "molecules": {"Ir(hfac)(CO)2": {"spin": "singlet", "reacting_bonds": ["Ir–O 2.05 Å, order 0.44; summed over that group's 2 donor atoms, 0.88"], "charges_e": ["Ir +0.10"], "dipole_D": 0.32, "symmetry_number": 2}, "N2H4": {"spin": "singlet", "reacting_bonds": ["H–N 1.02 Å, order 0.99"], "dipole_D": 2.04, "symmetry_number": 2}, "Ir(NH2NH)(CO)2": {"spin": "singlet", "reacting_bonds": ["Ir–N 2.03 Å, order 0.73; summed over that group's 2 donor atoms, 1.27"], "charges_e": ["Ir +0.01"], "dipole_D": 4.49, "symmetry_number": 1}, "Hhfac": {"spin": "singlet", "reacting_bonds": ["H–O 0.99 Å, order 0.88"], "dipole_D": 0.63, "symmetry_number": 1}}, "reaction_enthalpy_at_298_K_kJ_mol": {"ωB97M-V": 80.0, "PW6B95-D3(BJ)": 77.0, "PBE0-D3(BJ)": 71.5, "r²SCAN-D4": 73.3, "range": "8.5 kJ/mol, 11% of their mean size", "signs": "agree"}, "of_which_zero_point_kJ_mol": 1.2, "reaction_entropy_at_298_K_J_mol_K": 28.8, "ωB97M-V_reaction_free_energy_at_1_bar_kJ_mol": {"100 °C": 68.7, "200 °C": 65.1, "300 °C": 61.3, "400 °C": 57.4}, "paths": [{"whole_spin": "singlet", "tries": 320, "path": "The lowest found. A lower one may exist.", "stages": [{"saddle_between": "the reactants' complex and an intermediate that of the reacting bonds has only the old H–N and the new Ir–N, by descents on the potential, whose saddle is like this one", "imaginary_mode_cm-1": "66i", "enthalpy_over_the_free_reactants_at_298_K_kJ_mol": {"ωB97M-V": 44.3, "PW6B95-D3(BJ)": 46.0, "PBE0-D3(BJ)": 44.6, "r²SCAN-D4": 40.1, "range": "5.9 kJ/mol, 13% of their mean size", "signs": "agree"}, "of_which_zero_point_kJ_mol": 5.8, "entropy_at_298_K_J_mol_K": -170.8, "parting": ["Ir–O 2.39 Å, order 0.10", "H–N 1.03 Å, order 0.91"], "forming": ["Ir–N 2.10 Å, order 0.50; summed over that group's 2 donor atoms, 0.86", "H–O 1.85 Å, order 0.08"], "charge_on_the_first_reactants_atoms_e": -0.44, "structure_Å": "Ir 0.00 0.00 0.00; C -0.69 0.95 -1.44; O -1.15 1.53 -2.31; C 1.04 -0.93 -1.18; O 1.68 -1.56 -1.89; O 0.51 1.70 1.61; C 0.27 2.83 2.09; C -0.06 3.11 3.42; H -0.15 4.15 3.74; C -0.28 2.08 4.36; O -0.32 0.85 4.15; C -0.54 2.48 5.83; F 0.38 1.92 6.64; F -1.75 2.04 6.23; F -0.51 3.81 6.04; C 0.39 3.99 1.08; F 1.62 4.03 0.54; F 0.14 5.20 1.62; F -0.49 3.80 0.08; N -1.20 -0.32 1.84; H -1.26 0.32 2.64; H -1.92 -1.03 1.85; N 0.12 -0.90 1.89; H 0.11 -1.89 2.10; H 0.64 -0.37 2.59"}, {"imaginary_mode_cm-1": "580i", "enthalpy_over_the_free_reactants_at_298_K_kJ_mol": {"ωB97M-V": 25.4, "PW6B95-D3(BJ)": 26.0, "PBE0-D3(BJ)": 13.5, "r²SCAN-D4": 14.1, "range": "12.5 kJ/mol, 63% of their mean size", "signs": "agree"}, "of_which_zero_point_kJ_mol": -6.3, "entropy_at_298_K_J_mol_K": -164.5, "parting": ["Ir–O 3.52 Å, order 0.00", "H–N 1.34 Å, order 0.40"], "forming": ["Ir–N 2.05 Å, order 0.61; summed over that group's 2 donor atoms, 1.16", "H–O 1.16 Å, order 0.61"], "charge_on_the_first_reactants_atoms_e": -0.33, "structure_Å": "Ir 0.00 0.00 0.00; C 0.98 -0.22 -1.58; O 1.60 -0.39 -2.53; C -1.13 1.22 -0.85; O -1.83 1.98 -1.34; O 2.30 0.84 2.52; C 2.25 1.92 1.95; C 1.23 2.94 2.06; H 1.42 3.90 1.58; C 0.10 2.79 2.83; O -0.37 1.74 3.40; C -0.80 4.02 3.05; F -0.98 4.23 4.37; F -0.31 5.14 2.52; F -2.01 3.80 2.50; C 3.43 2.29 1.00; F 2.97 2.68 -0.20; F 4.15 3.31 1.52; F 4.25 1.25 0.82; N 0.67 -1.10 1.64; H 0.52 -2.09 1.73; H 1.51 -0.76 2.11; N -0.45 -0.28 1.98; H -0.26 0.76 2.80; H -1.25 -0.86 2.21"}], "lowest_complexes_found": [{"what": "the reactants' complex", "enthalpy_over_the_free_reactants_at_298_K_kJ_mol": {"ωB97M-V": -34.9, "PW6B95-D3(BJ)": -27.6, "PBE0-D3(BJ)": -29.0, "r²SCAN-D4": -29.4, "range": "7.3 kJ/mol, 24% of their mean size", "signs": "agree"}, "entropy_at_298_K_J_mol_K": -151.4, "parting": ["Ir–O 2.07 Å, order 0.38; summed over that group's 2 donor atoms, 0.42", "H–N 1.02 Å, order 0.98"], "forming": ["Ir–N 2.13 Å, order 0.51", "H–O 2.32 Å, order 0.00"], "charge_on_the_first_reactants_atoms_e": -0.29}, {"what": "an intermediate that of the reacting bonds has only the old H–N and the new Ir–N", "enthalpy_over_the_free_reactants_at_298_K_kJ_mol": {"ωB97M-V": 21.4, "PW6B95-D3(BJ)": 20.7, "PBE0-D3(BJ)": 10.6, "r²SCAN-D4": 16.4, "range": "10.8 kJ/mol, 63% of their mean size", "signs": "agree"}, "entropy_at_298_K_J_mol_K": -148.6, "parting": ["Ir–O 3.91 Å, order 0.00", "H–N 1.07 Å, order 0.84"], "forming": ["Ir–N 2.07 Å, order 0.55; summed over that group's 2 donor atoms, 1.09", "H–O 1.54 Å, order 0.21"], "charge_on_the_first_reactants_atoms_e": -0.43}]}], "rates": {"°C": [100, 200, 300, 400], "log10_rate_constant_cm3_per_molecule_and_s": {"ωB97M-V": [-21.6, -20.2, -19.3, -18.6], "PW6B95-D3(BJ)": [-21.9, -20.4, -19.4, -18.7], "PBE0-D3(BJ)": [-21.7, -20.2, -19.3, -18.6], "r²SCAN-D4": [-21.0, -19.7, -18.9, -18.3], "range": [0.9, 0.7, 0.5, 0.4]}, "ωB97M-V_log10_chance_per_collision": [-12.2, -10.9, -10.0, -9.3], "ωB97M-V_limited_at_300_°C_by": "a saddle", "ωB97M-V_tunnelling_factor_at_the_highest_saddle": [1.0, 1.0, 1.0, 1.0]}, "run_times": ["search over shapes, conformers and spins, with the learned potential OrbMol-v2, 4 runs (6 to 19 atoms): 16 to 81 s each on 4 vCPUs (AMD EPYC).", "ωB97X-D3(BJ) relaxations and vibrations, and single points in four functionals, in PySCF (19 atoms): 2,594 s on 32 vCPUs (AMD EPYC).", "ωB97X-D3(BJ) relaxations and vibrations, and single points in four functionals, in PySCF (6 atoms): 35 s on 4 vCPUs (AMD EPYC).", "ωB97X-D3(BJ) relaxations and vibrations, and single points in four functionals, in PySCF (10 atoms): 642 s on 8 vCPUs (Intel Xeon).", "ωB97X-D3(BJ) relaxations and vibrations, and single points in four functionals, in PySCF (15 atoms): 933 s on 16 vCPUs (Intel Xeon).", "search for a reaction's path, with the learned potential OrbMol-v2, 3 runs (25 atoms): 1,525 to 2,528 s each on 16 vCPUs (AMD EPYC).", "ωB97X-D3(BJ) saddle search and vibrations, and single points in four functionals, in PySCF, 2 runs (25 atoms): 4,459 to 4,864 s each on 32 vCPUs (AMD EPYC).", "ωB97X-D3(BJ) relaxation of a complex, its vibrations, and single points in four functionals, in PySCF, 2 runs (25 atoms): 6,475 to 6,724 s each on 32 vCPUs (AMD EPYC)."]}